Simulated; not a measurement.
{"material": "P-6m2 WN(10-10) on 4H SiC(10-10)", "family": "metals on semiconductors and insulators", "design": {"substrate": "SiC 4H", "film": "WN", "fit": 1}, "method": "One abrupt interface between two stoichiometric slabs in vacuum, at 0 K, with the film strained to the substrate. Indices are on the axes of each space group's standard setting. Each crystal was relaxed beforehand in r²SCAN+rVV10 in VASP. The learned potential PET-MAD ranked its faces and endings, and with D3 chose the arrangement, and but for magnetic metals and some other magnets set the film's thinning and inner displacements and each slab's far face, which DFT holds as they are. r²SCAN+rVV10 in our DFT code (PAW, 480 eV, dipole correction) relaxed up to 6 Å on each side of the interface, and the same atoms of each slab alone, for up to three pairs of endings. The values are those of the pair with the highest work of separation less the cost of its two cuts, which is the potential's less what the bare slabs gain in DFT. Band edges are those of the unstrained bulk crystals in HSE06, plus any spin–orbit shift from r²SCAN in VASP, lined up by the atoms' potentials in each slab's middle, and followed to the interface along any field there.", "check_against_measurements": {"summary": "The barriers were compared with published measurements on 249 pairs, whatever face was measured and with a pair's two barriers related by its measured gap, and were 0.45 eV off for electrons and 0.53 for holes (root mean square), with the largest misses on wide gaps. Their differences between two substrates under one metal beat predicting none, though for electrons only narrowly without the gaps of over 5 eV, but those between two metals on one substrate didn't: they were 0.44 eV off against 0.38, though 70% of those measured at 0.2 eV or more had the right sign. The works were compared with those of 62 pairs, mostly from liquid drops on ceramics or glass and then raised by 28% (the median by which the solid metals' calculated surface energies exceed their liquids' measured surface tensions), and were 0.76 J/m² too high on average, most of all on nitrides, SiC and diamond, and their differences were worse than predicting none (1.04 against 0.54 J/m²). The dipole is unchecked. Where two metals' barriers were calculated to differ by 0.65 eV or more, the measured difference was typically a third of that, so a ranking of metals is the calculation's, and may not hold in real contacts. The 25 electron barriers that were calculated at 0.6 eV or less, with 1.5 eV or more for holes, were 0.5 eV too low on average. About a fifth of the library was added after this comparison: most of its magnets, ordered alloys and semimetals, every crystal of over 24 atoms, and those with Pr, Nd or a noble gas. Eleven electron barriers with those metals, seven of them Cr's, were then 0.77 eV off, or 0.43 without Cr on BN, which was 2.2 eV too low. Three more were stopped unfinished.", "properties": {"electron barrier": {"bar": "missed, with an error in a change of substrate of 0.63 eV, against a bar of 0.40 and 1.31 for predicting no change", "least_change_taken_as_resolved": "0.65 eV"}, "hole barrier": {"bar": "missed, with an error in a change of substrate of 0.80 eV, against a bar of 0.40 and 1.71 for predicting no change", "least_change_taken_as_resolved": "0.8 eV"}}, "failed": {"a barrier's change between two metals on one substrate": "an error of 0.44 eV, against a bar of 0.40 and 0.38 for predicting no change", "work of separation": "an error in a change of 1.04 J/m², against a bar of 0.45 and 0.54 for predicting no change"}}, "known_limit": "Against measurements of liquid metals on crystals with a gap, this method's works of separation did worse than predicting no change. They are those of ideal, clean faces, and can be many times the measured ones, above all on diamond, SiC and nitrides.", "warnings": ["Nothing tests how far the two crystals would react in time, or whether this interface could be grown. Other faces, endings or oxygen contents can give very different values."], "caution": "Some of these results are doubtful; see the notes after them.", "substrate": {"formula": "SiC", "space_group": "P6_3mc (4H)", "lattice_lengths_A": [3.074, 3.074, 10.063], "face": "(10-10)", "cells_in_the_ending": 1, "outer_planes_before_relaxing": "SiC, Si₂C₂ at 0.9 Å, SiC at 1.8 Å, SiC at 2.7 Å", "on_the_relaxed_bare_face": "each element's outermost atom lies at a depth of 0.0 Å for C and 0.1 Å for Si", "hse06_gap_eV": 3.14, "r2scan_rvv10_gap_without_spin_orbit_coupling_eV": 2.57, "spin_orbit_coupling_included": false, "bare_ionisation_energy_eV": 6.39, "bare_electron_affinity_eV": 3.25}, "film": {"formula": "WN", "space_group": "P-6m2", "lattice_lengths_A": [2.845, 2.845, 2.888], "face": "(10-10)", "cells_in_the_ending": 1, "outer_planes_before_relaxing": "N, W at 0.8 Å, N at 2.5 Å", "on_the_relaxed_bare_face": "each element's outermost atom lies at a depth of 0.0 Å for N and 0.7 Å for W", "note": "The lattice lengths are the unstrained crystal's, and the bare levels the strained film's.", "bare_work_function_eV": 5.14}, "fit": "11 cells of WN(10-10) on 3 of SiC(10-10), with [1-219] along [1-210], in 92.8 Å² and 278 atoms; the film is strained by +2.5% and +0.2% in the plane and −0.8% along its normal", "values": {"electron_barrier_eV": 1.78, "hole_barrier_eV": 1.36, "work_of_separation_J_per_m2": 2.32, "shortest_distance_across_A": 1.77, "interface_dipole_eV": 0.11}, "standard_errors": {}, "definitions": {"electron_barrier_eV": "The substrate's conduction edge less the Fermi level.", "hole_barrier_eV": "The Fermi level less the substrate's valence edge.", "work_of_separation_J_per_m2": "The energy to part the interface into two relaxed slabs, with the film still strained.", "shortest_distance_across_A": "The shortest distance between an atom of the substrate and one of the film.", "interface_dipole_eV": "How far joining raises the film's levels against the substrate's, from where a common vacuum level puts them."}, "search": ["the learned potential PET-MAD, with D3's dispersion, relaxed 32 placings, and has a work of separation of 2.09 J/m² for this one", "SiC ends, before relaxing and in one cell of its face, in SiC, Si₂C₂ at 0.9 Å, SiC at 1.8 Å, SiC at 2.7 Å", "WN ends, before relaxing and in one cell of its face, in N, W at 0.8 Å, N at 2.5 Å"], "other_endings": [], "bonding": "shortest distance across 1.77 Å (N–Si, the film's atom first); contacts within 1.17 times their covalent radii and 0.7 Å of both atoms' shortest: N–Si 3.2 per nm² at 1.77–1.81 Å, W–C 5.4 per nm² at 2.09–2.58 Å, W–Si 2.2 per nm² at 2.56–2.82 Å", "structure": {"cell_A": [[-9.222, 0.0, 0.0], [-3.074, -10.063, 0.0], [0.0, 0.0, 43.2]], "symbols": "Si C Si Si C C Si C Si C Si Si C C Si C Si C Si Si C C Si C Si C Si Si C C Si C Si C Si Si C C Si C Si C Si Si C C Si C Si C Si Si C C Si C Si C Si Si C C Si C Si C Si Si C C Si C Si C Si Si C C Si C Si C Si Si C C Si C Si C Si Si C C Si C Si C Si Si C C Si C Si C Si Si C C Si C Si C Si Si C C Si C Si C Si Si C C Si C Si C Si Si C C Si C Si C Si Si C C Si C Si C Si Si C C Si C Si C Si Si C C Si C Si C Si Si C C Si C W N W N W N W N W N W N W N W N W N W N W N W N W N W N W N W N W N W N W N W N W N W N W N W N W N W N W N W N W N W N W N W N W N W N W N W N W N W N W N W N W N W N W N W N W N W N W N W N W N W N W N W N W N W N W N", "substrate_atoms": 168, "positions_from_the_learned_potential_A": [[-7.69, -7.66, 6.85], [-7.69, -9.37, 6.79], [-3.08, -0.08, 7.4], [-6.15, -5.0, 7.71], [-6.15, -1.87, 7.64], [-6.15, -6.8, 7.41], [-7.69, -2.44, 8.37], [-7.69, -4.37, 8.45], [-9.22, -7.6, 9.35], [-9.22, -9.44, 9.32], [-7.69, -10.06, 10.19], [-7.69, -5.02, 10.25], [-7.69, -1.88, 10.23], [-7.69, -6.89, 10.18], [-6.15, -2.48, 11.09], [-6.15, -4.4, 11.1], [-7.68, -7.55, 11.98], [-7.68, -9.44, 11.98], [-6.15, -10.06, 12.87], [-6.15, -5.03, 12.87], [-6.15, -1.88, 12.87], [-6.15, -6.92, 12.87], [-7.68, -2.52, 13.76], [-7.68, -4.41, 13.76], [-9.22, -7.55, 14.65], [-9.22, -9.44, 14.65], [-7.68, -10.06, 15.53], [-7.68, -5.03, 15.53], [-7.68, -1.88, 15.53], [-7.68, -6.92, 15.53], [-6.15, -2.52, 16.42], [-6.15, -4.41, 16.42], [-7.68, -7.55, 17.31], [-7.68, -9.44, 17.31], [-6.15, -10.06, 18.2], [-6.15, -5.03, 18.2], [-6.15, -1.88, 18.2], [-6.15, -6.92, 18.2], [-7.68, -2.52, 19.08], [-7.68, -4.41, 19.08], [-9.23, -7.54, 20.0], [-9.24, -9.44, 19.97], [-7.67, -10.05, 20.84], [-7.72, -5.03, 20.87], [-7.67, -1.88, 20.85], [-7.68, -6.91, 20.9], [-6.14, -2.52, 21.74], [-6.19, -4.4, 21.73], [-7.65, -7.57, 22.73], [-7.63, -9.47, 22.63], [-9.23, -9.96, 23.46], [-9.29, -5.11, 23.58], [-9.1, -1.83, 23.44], [-9.29, -7.05, 23.56], [-7.58, -2.63, 24.35], [-7.71, -4.5, 24.29], [-4.61, -7.66, 6.85], [-4.61, -9.37, 6.79], [-9.22, -0.08, 7.4], [-3.08, -5.0, 7.71], [-3.08, -1.87, 7.64], [-3.08, -6.8, 7.41], [-4.61, -2.44, 8.37], [-4.61, -4.37, 8.45], [-6.15, -7.6, 9.35], [-6.15, -9.44, 9.32], [-4.61, -10.06, 10.19], [-4.61, -5.02, 10.25], [-4.61, -1.88, 10.23], [-4.61, -6.89, 10.18], [-3.07, -2.48, 11.09], [-3.07, -4.4, 11.1], [-4.61, -7.55, 11.98], [-4.61, -9.44, 11.98], [-3.07, -10.06, 12.87], [-3.07, -5.03, 12.87], [-3.07, -1.88, 12.87], [-3.07, -6.92, 12.87], [-4.61, -2.52, 13.76], [-4.61, -4.41, 13.76], [-6.15, -7.55, 14.65], [-6.15, -9.44, 14.65], [-4.61, -10.06, 15.53], [-4.61, -5.03, 15.53], [-4.61, -1.88, 15.53], [-4.61, -6.92, 15.53], [-3.07, -2.52, 16.42], [-3.07, -4.41, 16.42], [-4.61, -7.55, 17.31], [-4.61, -9.44, 17.31], [-3.07, -10.06, 18.2], [-3.07, -5.03, 18.2], [-3.07, -1.88, 18.2], [-3.07, -6.92, 18.2], [-4.61, -2.52, 19.08], [-4.61, -4.41, 19.08], [-6.17, -7.56, 19.97], [-6.11, -9.46, 19.97], [-1.53, -0.02, 20.88], [-4.65, -5.04, 20.85], [-4.63, -1.88, 20.84], [-4.61, -6.93, 20.8], [-3.07, -2.53, 21.67], [-3.12, -4.41, 21.72], [-4.64, -7.54, 22.58], [-4.59, -9.43, 22.67], [-3.04, -0.01, 23.55], [-6.14, -5.09, 23.52], [-6.11, -1.79, 23.51], [-6.08, -6.92, 23.5], [-4.51, -2.44, 24.24], [-4.68, -4.24, 24.33], [-10.76, -7.66, 6.85], [-10.76, -9.37, 6.79], [-6.15, -0.08, 7.4], [-9.22, -5.0, 7.71], [-9.22, -1.87, 7.64], [-9.22, -6.8, 7.41], [-1.54, -2.44, 8.37], [-1.54, -4.37, 8.45], [-3.07, -7.6, 9.35], [-3.08, -9.44, 9.32], [-10.76, -10.06, 10.19], [-1.54, -5.02, 10.25], [-1.54, -1.88, 10.23], [-10.76, -6.89, 10.18], [-9.22, -2.48, 11.09], [-9.22, -4.4, 11.1], [-10.76, -7.55, 11.98], [-10.76, -9.44, 11.98], [-9.22, -10.06, 12.87], [-9.22, -5.03, 12.87], [-9.22, -1.88, 12.87], [-9.22, -6.92, 12.87], [-1.54, -2.52, 13.76], [-1.54, -4.41, 13.76], [-3.07, -7.55, 14.65], [-3.07, -9.44, 14.65], [-10.76, -10.06, 15.53], [-1.54, -5.03, 15.53], [-1.54, -1.88, 15.53], [-10.76, -6.92, 15.53], [-9.22, -2.52, 16.42], [-9.22, -4.41, 16.42], [-10.76, -7.55, 17.31], [-10.76, -9.44, 17.31], [-9.22, -10.06, 18.2], [-9.22, -5.03, 18.2], [-9.22, -1.88, 18.2], [-9.22, -6.92, 18.2], [-1.54, -2.52, 19.08], [-1.54, -4.41, 19.08], [-3.07, -7.57, 19.95], [-3.07, -9.47, 19.99], [-7.69, -0.01, 20.87], [-1.58, -5.05, 20.86], [-1.52, -1.9, 20.85], [-10.79, -6.93, 20.86], [-9.2, -2.53, 21.71], [-9.27, -4.44, 21.76], [-10.83, -7.54, 22.66], [-10.82, -9.41, 22.62], [-12.27, -10.01, 23.62], [-3.13, -4.94, 23.53], [-2.99, -1.85, 23.37], [-3.17, -6.87, 23.51], [-1.44, -2.4, 24.23], [-1.6, -4.25, 24.33], [-3.2, -9.5, 36.41], [-1.1, -1.27, 35.72], [-8.92, -0.81, 34.08], [-9.9, -2.64, 33.24], [-3.2, -9.51, 31.62], [-1.1, -1.27, 30.81], [-8.95, -0.78, 29.19], [-9.83, -2.57, 28.49], [-3.07, -9.28, 26.58], [-1.35, -1.68, 25.88], [-2.92, -0.36, 36.41], [-3.89, -2.18, 35.72], [-2.49, -1.72, 34.08], [-3.48, -3.56, 33.24], [-2.92, -0.36, 31.62], [-3.9, -2.19, 30.81], [-2.5, -1.74, 29.13], [-3.53, -3.6, 28.3], [-2.97, -0.34, 26.49], [-4.13, -2.08, 25.93], [-5.71, -1.27, 36.41], [-6.69, -3.1, 35.72], [-5.28, -2.64, 34.08], [-6.27, -4.47, 33.24], [-5.71, -1.27, 31.62], [-6.69, -3.1, 30.81], [-5.29, -2.65, 29.16], [-6.22, -4.46, 28.36], [-5.81, -1.14, 26.81], [-6.78, -2.88, 26.04], [-8.51, -2.18, 36.41], [-9.48, -4.01, 35.72], [-8.08, -3.55, 34.08], [-9.07, -5.39, 33.24], [-8.51, -2.19, 31.62], [-9.49, -4.02, 30.81], [-8.08, -3.54, 29.2], [-9.09, -5.44, 28.5], [-8.58, -2.11, 26.82], [-9.41, -4.01, 26.32], [-2.08, -3.1, 36.41], [-3.05, -4.93, 35.72], [-1.65, -4.47, 34.08], [-2.64, -6.3, 33.24], [-2.08, -3.1, 31.62], [-3.06, -4.93, 30.81], [-1.66, -4.48, 29.18], [-2.52, -6.33, 28.54], [-2.12, -3.54, 26.54], [-3.25, -5.34, 26.22], [-4.87, -4.01, 36.41], [-5.85, -5.84, 35.72], [-4.45, -5.38, 34.08], [-5.43, -7.22, 33.24], [-4.88, -4.02, 31.62], [-5.86, -5.85, 30.81], [-4.46, -5.36, 29.2], [-5.48, -7.25, 28.46], [-4.93, -4.18, 26.59], [-5.82, -5.97, 26.11], [-7.67, -4.93, 36.41], [-8.64, -6.76, 35.72], [-7.24, -6.3, 34.08], [-8.23, -8.13, 33.24], [-7.67, -4.93, 31.62], [-8.65, -6.76, 30.81], [-7.22, -6.34, 29.22], [-8.12, -8.1, 28.5], [-7.63, -4.9, 26.38], [-8.53, -6.68, 26.12], [-10.46, -5.84, 36.41], [-11.44, -7.67, 35.72], [-10.04, -7.21, 34.08], [-11.02, -9.05, 33.24], [-10.46, -5.85, 31.62], [-11.44, -7.68, 30.81], [-10.03, -7.23, 29.24], [-11.15, -9.07, 28.43], [-10.46, -5.96, 26.89], [-11.22, -7.66, 25.99], [-4.04, -6.76, 36.41], [-5.01, -8.59, 35.72], [-3.61, -8.13, 34.08], [-4.59, -9.96, 33.24], [-4.04, -6.76, 31.62], [-5.02, -8.59, 30.81], [-3.63, -8.16, 29.17], [-4.64, -9.99, 28.29], [-4.03, -7.06, 25.38], [-5.08, -8.67, 25.96], [-6.83, -7.67, 36.41], [-7.8, -9.5, 35.72], [-6.4, -9.04, 34.08], [-4.31, -0.81, 33.24], [-6.83, -7.68, 31.62], [-7.81, -9.51, 30.81], [-6.39, -9.05, 29.17], [-4.34, -0.82, 28.38], [-6.83, -7.66, 26.85], [-7.87, -9.44, 26.0], [-9.62, -8.59, 36.41], [-7.52, -0.35, 35.72], [-9.2, -9.96, 34.08], [-7.11, -1.73, 33.24], [-9.63, -8.59, 31.62], [-7.53, -0.36, 30.81], [-9.21, -9.95, 29.2], [-7.1, -1.68, 28.46], [-9.41, -8.33, 25.42], [-7.53, -0.35, 26.04]], "relaxed_positions_A": [[-7.69, -7.66, 6.85], [-7.69, -9.37, 6.79], [-3.08, -0.08, 7.4], [-6.15, -5.0, 7.71], [-6.15, -1.87, 7.64], [-6.15, -6.8, 7.41], [-7.69, -2.44, 8.37], [-7.69, -4.37, 8.45], [-9.22, -7.6, 9.35], [-9.22, -9.44, 9.32], [-7.69, -10.06, 10.19], [-7.69, -5.02, 10.25], [-7.69, -1.88, 10.23], [-7.69, -6.89, 10.18], [-6.15, -2.48, 11.09], [-6.15, -4.4, 11.1], [-7.68, -7.55, 11.98], [-7.68, -9.44, 11.98], [-6.15, -10.06, 12.87], [-6.15, -5.03, 12.87], [-6.15, -1.88, 12.87], [-6.15, -6.92, 12.87], [-7.68, -2.52, 13.76], [-7.68, -4.41, 13.76], [-9.22, -7.55, 14.65], [-9.22, -9.44, 14.65], [-7.68, -10.06, 15.53], [-7.68, -5.03, 15.53], [-7.68, -1.88, 15.53], [-7.68, -6.92, 15.53], [-6.15, -2.52, 16.42], [-6.15, -4.41, 16.42], [-7.68, -7.55, 17.31], [-7.68, -9.44, 17.31], [-6.15, -10.06, 18.2], [-6.15, -5.03, 18.2], [-6.15, -1.88, 18.2], [-6.15, -6.92, 18.2], [-7.68, -2.52, 19.08], [-7.68, -4.41, 19.08], [-9.23, -7.54, 20.0], [-9.22, -9.43, 19.99], [-7.66, -10.05, 20.87], [-7.7, -5.03, 20.88], [-7.68, -1.88, 20.86], [-7.69, -6.92, 20.9], [-6.13, -2.5, 21.72], [-6.16, -4.39, 21.74], [-7.66, -7.55, 22.73], [-7.64, -9.43, 22.65], [-9.22, -9.95, 23.47], [-9.28, -5.11, 23.61], [-9.11, -1.85, 23.55], [-9.28, -7.03, 23.6], [-7.55, -2.63, 24.3], [-7.71, -4.48, 24.35], [-4.61, -7.66, 6.85], [-4.61, -9.37, 6.79], [-9.22, -0.08, 7.4], [-3.08, -5.0, 7.71], [-3.08, -1.87, 7.64], [-3.08, -6.8, 7.41], [-4.61, -2.44, 8.37], [-4.61, -4.37, 8.45], [-6.15, -7.6, 9.35], [-6.15, -9.44, 9.32], [-4.61, -10.06, 10.19], [-4.61, -5.02, 10.25], [-4.61, -1.88, 10.23], [-4.61, -6.89, 10.18], [-3.07, -2.48, 11.09], [-3.07, -4.4, 11.1], [-4.61, -7.55, 11.98], [-4.61, -9.44, 11.98], [-3.07, -10.06, 12.87], [-3.07, -5.03, 12.87], [-3.07, -1.88, 12.87], [-3.07, -6.92, 12.87], [-4.61, -2.52, 13.76], [-4.61, -4.41, 13.76], [-6.15, -7.55, 14.65], [-6.15, -9.44, 14.65], [-4.61, -10.06, 15.53], [-4.61, -5.03, 15.53], [-4.61, -1.88, 15.53], [-4.61, -6.92, 15.53], [-3.07, -2.52, 16.42], [-3.07, -4.41, 16.42], [-4.61, -7.55, 17.31], [-4.61, -9.44, 17.31], [-3.07, -10.06, 18.2], [-3.07, -5.03, 18.2], [-3.07, -1.88, 18.2], [-3.07, -6.92, 18.2], [-4.61, -2.52, 19.08], [-4.61, -4.41, 19.08], [-6.16, -7.54, 19.98], [-6.14, -9.44, 19.98], [-1.53, 0.0, 20.88], [-4.63, -5.04, 20.85], [-4.6, -1.87, 20.84], [-4.61, -6.92, 20.82], [-3.06, -2.52, 21.67], [-3.1, -4.41, 21.72], [-4.65, -7.53, 22.6], [-4.61, -9.43, 22.69], [-3.06, -0.03, 23.59], [-6.16, -5.07, 23.52], [-6.1, -1.79, 23.5], [-6.08, -6.9, 23.51], [-4.54, -2.46, 24.26], [-4.71, -4.27, 24.34], [-10.76, -7.66, 6.85], [-10.76, -9.37, 6.79], [-6.15, -0.08, 7.4], [-9.22, -5.0, 7.71], [-9.22, -1.87, 7.64], [-9.22, -6.8, 7.41], [-1.54, -2.44, 8.37], [-1.54, -4.37, 8.45], [-3.07, -7.6, 9.35], [-3.08, -9.44, 9.32], [-10.76, -10.06, 10.19], [-1.54, -5.02, 10.25], [-1.54, -1.88, 10.23], [-10.76, -6.89, 10.18], [-9.22, -2.48, 11.09], [-9.22, -4.4, 11.1], [-10.76, -7.55, 11.98], [-10.76, -9.44, 11.98], [-9.22, -10.06, 12.87], [-9.22, -5.03, 12.87], [-9.22, -1.88, 12.87], [-9.22, -6.92, 12.87], [-1.54, -2.52, 13.76], [-1.54, -4.41, 13.76], [-3.07, -7.55, 14.65], [-3.07, -9.44, 14.65], [-10.76, -10.06, 15.53], [-1.54, -5.03, 15.53], [-1.54, -1.88, 15.53], [-10.76, -6.92, 15.53], [-9.22, -2.52, 16.42], [-9.22, -4.41, 16.42], [-10.76, -7.55, 17.31], [-10.76, -9.44, 17.31], [-9.22, -10.06, 18.2], [-9.22, -5.03, 18.2], [-9.22, -1.88, 18.2], [-9.22, -6.92, 18.2], [-1.54, -2.52, 19.08], [-1.54, -4.41, 19.08], [-3.08, -7.54, 19.97], [-3.08, -9.44, 19.97], [-7.7, 0.01, 20.86], [-1.55, -5.03, 20.87], [-1.5, -1.89, 20.85], [-10.78, -6.91, 20.87], [-9.19, -2.53, 21.75], [-9.24, -4.43, 21.79], [-10.8, -7.53, 22.66], [-10.81, -9.4, 22.64], [-12.29, -10.0, 23.61], [-3.15, -4.94, 23.53], [-3.02, -1.88, 23.39], [-3.16, -6.86, 23.52], [-1.48, -2.46, 24.23], [-1.61, -4.31, 24.35], [-3.23, -9.36, 36.46], [-1.13, -1.13, 35.77], [-8.95, -0.67, 34.13], [-9.94, -2.5, 33.29], [-3.23, -9.36, 31.67], [-1.14, -1.13, 30.86], [-8.93, -0.62, 29.28], [-9.79, -2.34, 28.57], [-3.11, -9.16, 26.7], [-1.5, -1.66, 25.84], [-2.95, -0.21, 36.46], [-3.93, -2.04, 35.77], [-2.53, -1.58, 34.13], [-3.51, -3.42, 33.29], [-2.96, -0.22, 31.67], [-3.94, -2.05, 30.86], [-2.49, -1.63, 29.17], [-3.7, -3.52, 28.32], [-3.0, -0.23, 26.41], [-4.25, -2.0, 25.95], [-5.75, -1.13, 36.46], [-6.72, -2.96, 35.77], [-5.32, -2.5, 34.13], [-6.31, -4.33, 33.29], [-5.75, -1.13, 31.67], [-6.73, -2.96, 30.86], [-5.34, -2.45, 29.19], [-6.42, -4.36, 28.32], [-5.87, -1.01, 26.86], [-7.11, -2.63, 26.06], [-8.54, -2.04, 36.46], [-9.52, -3.87, 35.77], [-8.12, -3.41, 34.13], [-9.1, -5.24, 33.29], [-8.54, -2.05, 31.67], [-9.52, -3.88, 30.86], [-8.14, -3.42, 29.26], [-9.21, -5.29, 28.53], [-8.84, -1.97, 26.84], [-9.53, -3.81, 26.41], [-2.12, -2.96, 36.46], [-3.09, -4.79, 35.77], [-1.69, -4.33, 34.13], [-2.67, -6.16, 33.29], [-2.12, -2.96, 31.67], [-3.1, -4.79, 30.86], [-1.78, -4.31, 29.17], [-2.56, -6.19, 28.55], [-2.35, -3.36, 26.64], [-3.28, -5.32, 26.31], [-4.91, -3.87, 36.46], [-5.88, -5.7, 35.77], [-4.48, -5.24, 34.13], [-5.47, -7.07, 33.29], [-4.91, -3.88, 31.67], [-5.89, -5.71, 30.86], [-4.56, -5.27, 29.24], [-5.55, -7.12, 28.5], [-4.94, -4.26, 26.61], [-5.87, -5.94, 26.2], [-7.7, -4.79, 36.46], [-8.68, -6.61, 35.77], [-7.28, -6.16, 34.13], [-8.26, -7.99, 33.29], [-7.71, -4.79, 31.67], [-8.69, -6.62, 30.86], [-7.3, -6.19, 29.25], [-8.17, -7.98, 28.5], [-7.73, -4.8, 26.51], [-8.64, -6.57, 26.19], [-10.5, -5.7, 36.46], [-11.47, -7.53, 35.77], [-10.07, -7.07, 34.13], [-11.06, -8.9, 33.29], [-10.5, -5.7, 31.67], [-11.48, -7.54, 30.86], [-10.08, -7.1, 29.28], [-11.15, -8.89, 28.47], [-10.55, -5.82, 26.88], [-11.26, -7.52, 26.04], [-4.07, -6.62, 36.46], [-5.05, -8.44, 35.77], [-3.64, -7.99, 34.13], [-4.63, -9.82, 33.29], [-4.07, -6.62, 31.67], [-5.05, -8.45, 30.86], [-3.67, -7.99, 29.22], [-4.52, -9.78, 28.41], [-4.0, -7.04, 25.42], [-5.14, -8.61, 26.02], [-6.87, -7.53, 36.46], [-7.84, -9.36, 35.77], [-6.44, -8.9, 34.13], [-4.35, -0.67, 33.29], [-6.87, -7.53, 31.67], [-7.85, -9.36, 30.86], [-6.42, -8.89, 29.25], [-4.26, -0.66, 28.38], [-6.87, -7.55, 26.9], [-7.79, -9.28, 26.01], [-9.66, -8.45, 36.46], [-7.56, -0.21, 35.77], [-9.23, -9.82, 34.13], [-7.14, -1.59, 33.29], [-9.66, -8.45, 31.67], [-7.57, -0.22, 30.86], [-9.2, -9.84, 29.23], [-7.14, -1.52, 28.47], [-9.4, -8.34, 25.45], [-7.35, 0.11, 26.15]], "largest_force_eV_per_A": 0.054}, "notes_on_the_results": {"warnings": ["Alone, the slab of SiC has states deep in its gap, as a face that isn't fully reconstructed does. Its bare levels, the dipole and the work may therefore be far from a real surface's, and so may the line-up where the crystals hardly bond.", "The joined cell has rearranged, moving an atom of W in WN by 1.4 Å, and another search could end elsewhere."]}, "run_times": ["structure search with the learned potential PET-MAD and D3 (278 atoms): 1,017 s on 16 vCPUs (AMD EPYC).", "r²SCAN+rVV10 potentials and edges of a bulk crystal in our DFT code (8 atoms): 9 s on 16 vCPUs (AMD EPYC).", "HSE06 band edges of a bulk crystal in our DFT code (8 atoms): 6 s on 16 vCPUs (AMD EPYC).", "r²SCAN+rVV10 relaxation of a slab in our DFT code, 4 runs (110 to 278 atoms): 140 to 2,540 s each on 16 vCPUs (AMD EPYC, Intel Xeon).", "r²SCAN+rVV10 single point of a slab in our DFT code (278 atoms): 393 s on 60 vCPUs (Intel Xeon).", "r²SCAN+rVV10 single point of a slab in our DFT code, 2 runs (110 to 168 atoms): 99 to 190 s each on 16 vCPUs (AMD EPYC, Intel Xeon)."]}